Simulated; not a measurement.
{"material": "Fm-3m ErAs(100) on R-3m RbLaSe₂(10-14)", "family": "metals on semiconductors and insulators", "design": {"substrate": "RbLaSe2", "film": "ErAs", "fit": 1}, "method": "One abrupt interface between two stoichiometric slabs in vacuum, at 0 K, with the film strained to the substrate. Indices are on the axes of each space group's standard setting. Each crystal was relaxed beforehand in r²SCAN+rVV10 in VASP. The learned potential PET-MAD ranked its faces and endings, and with D3 chose the arrangement, and but for magnetic metals and some other magnets set the film's thinning and inner displacements and each slab's far face, which DFT holds as they are. r²SCAN+rVV10 in our DFT code (PAW, 480 eV, dipole correction) relaxed up to 6 Å on each side of the interface, and the same atoms of each slab alone, for up to three pairs of endings. The values are those of the pair with the highest work of separation less the cost of its two cuts, which is the potential's less what the bare slabs gain in DFT. Band edges are those of the unstrained bulk crystals in HSE06, plus any spin–orbit shift from r²SCAN in VASP, lined up by the atoms' potentials in each slab's middle, and followed to the interface along any field there.", "check_against_measurements": {"summary": "The barriers were compared with published measurements on 249 pairs, whatever face was measured and with a pair's two barriers related by its measured gap, and were 0.45 eV off for electrons and 0.53 for holes (root mean square), with the largest misses on wide gaps. Their differences between two substrates under one metal beat predicting none, though for electrons only narrowly without the gaps of over 5 eV, but those between two metals on one substrate didn't: they were 0.44 eV off against 0.38, though 70% of those measured at 0.2 eV or more had the right sign. The works were compared with those of 62 pairs, mostly from liquid drops on ceramics or glass and then raised by 28% (the median by which the solid metals' calculated surface energies exceed their liquids' measured surface tensions), and were 0.76 J/m² too high on average, most of all on nitrides, SiC and diamond, and their differences were worse than predicting none (1.04 against 0.54 J/m²). The dipole is unchecked. Where two metals' barriers were calculated to differ by 0.65 eV or more, the measured difference was typically a third of that, so a ranking of metals is the calculation's, and may not hold in real contacts. The 25 electron barriers that were calculated at 0.6 eV or less, with 1.5 eV or more for holes, were 0.5 eV too low on average. About a fifth of the library was added after this comparison: most of its magnets, ordered alloys and semimetals, every crystal of over 24 atoms, and those with Pr, Nd or a noble gas. Eleven electron barriers with those metals, seven of them Cr's, were then 0.77 eV off, or 0.43 without Cr on BN, which was 2.2 eV too low. Three more were stopped unfinished.", "properties": {"electron barrier": {"bar": "missed, with an error in a change of substrate of 0.63 eV, against a bar of 0.40 and 1.31 for predicting no change", "least_change_taken_as_resolved": "0.65 eV"}, "hole barrier": {"bar": "missed, with an error in a change of substrate of 0.80 eV, against a bar of 0.40 and 1.71 for predicting no change", "least_change_taken_as_resolved": "0.8 eV"}}, "failed": {"a barrier's change between two metals on one substrate": "an error of 0.44 eV, against a bar of 0.40 and 0.38 for predicting no change", "work of separation": "an error in a change of 1.04 J/m², against a bar of 0.45 and 0.54 for predicting no change"}}, "known_limit": "Against measurements of liquid metals on crystals with a gap, this method's works of separation did worse than predicting no change. They are those of ideal, clean faces, and can be many times the measured ones, above all on diamond, SiC and nitrides. Where our DFT code holds a lanthanide's 4f shell in the core, it uses pslibrary's PAW files with an added f projector. That projector was set by agreement with VASP, so a repeat in VASP isn't wholly independent. Our DFT code often warns that a k-mesh, which is shifted off Γ, lacks the crystal's symmetry. For 107 bulk crystals with that warning, the HSE06 gaps were within 0.1 eV of VASP's. Its effect on the slabs is untested.", "warnings": ["The 4f electrons of Er are held in the core, as for a trivalent atom, by pslibrary's PAW files with an added f projector that was set by agreement with VASP.", "Nothing tests how far the two crystals would react in time, or whether this interface could be grown. Other faces, endings or oxygen contents can give very different values."], "caution": "Some of these results are doubtful; see the notes after them.", "substrate": {"formula": "RbLaSe2", "space_group": "R-3m", "lattice_lengths_A": [4.443, 4.443, 23.658], "face": "(10-14)", "cells_in_the_ending": 1, "outer_planes_before_relaxing": "RbLaSe, Se at 0.4 Å", "on_the_relaxed_bare_face": "each element's outermost atom lies at a depth of 0.0 Å for Se, 0.0 Å for Rb and 0.3 Å for La", "hse06_gap_eV": 2.87, "r2scan_rvv10_gap_without_spin_orbit_coupling_eV": 2.58, "spin_orbit_coupling_included": true, "bare_ionisation_energy_eV": 5.04, "bare_electron_affinity_eV": 2.17}, "film": {"formula": "ErAs", "space_group": "Fm-3m", "lattice_lengths_A": [5.739, 5.739, 5.739], "face": "(100)", "cells_in_the_ending": 1, "outer_planes_before_relaxing": "ErAs, ErAs at 2.9 Å", "on_the_relaxed_bare_face": "each element's outermost atom lies at a depth of 0.0 Å for As and 0.2 Å for Er", "note": "The lattice lengths are the unstrained crystal's, and the bare levels the strained film's.", "bare_work_function_eV": 4.08}, "fit": "5 cells of ErAs(100) on 2 of RbLaSe₂(10-14), with [031] along [1-210], in 83.6 Å² and 98 atoms; the film is strained by +3.7% and −2.1% in the plane and +0.1% along its normal", "values": {"electron_barrier_eV": 1.16, "hole_barrier_eV": 1.71, "work_of_separation_J_per_m2": 0.59, "shortest_distance_across_A": 3.0, "interface_dipole_eV": 0.75}, "standard_errors": {}, "definitions": {"electron_barrier_eV": "The substrate's conduction edge less the Fermi level.", "hole_barrier_eV": "The Fermi level less the substrate's valence edge.", "work_of_separation_J_per_m2": "The energy to part the interface into two relaxed slabs, with the film still strained.", "shortest_distance_across_A": "The shortest distance between an atom of the substrate and one of the film.", "interface_dipole_eV": "How far joining raises the film's levels against the substrate's, from where a common vacuum level puts them."}, "search": ["the learned potential PET-MAD, with D3's dispersion, relaxed 32 placings, and has a work of separation of 0.59 J/m² for this one", "RbLaSe₂ ends, before relaxing and in one cell of its face, in RbLaSe, Se at 0.4 Å", "ErAs ends, before relaxing and in one cell of its face, in ErAs, ErAs at 2.9 Å", "the potential has no spin, and was given Y in place of Er"], "other_endings": [], "bonding": "shortest distance across 3.00 Å (Er–Se, the film's atom first); contacts within 1.17 times their covalent radii and 0.7 Å of both atoms' shortest: Er–Se 3.6 per nm² at 3.00–3.44 Å, As–La 2.4 per nm² at 3.17–3.55 Å, Er–Rb 2.4 per nm² at 3.52–3.83 Å, As–Rb 2.4 per nm² at 3.74–3.91 Å, Er–La 1.2 per nm² at 3.88 Å", "structure": {"cell_A": [[8.886, 0.0, 0.0], [0.0, 9.408, 0.0], [0.0, 0.0, 44.8]], "symbols": "Se Rb La Se Se Rb La Se Se Rb La Se Se Rb La Se Se Rb La Se Se Rb La Se Se Rb La Se Se Rb La Se Se Rb La Se Se Rb La Se Se Rb La Se Se Rb La Se Er As Er As Er As Er As Er As Er As Er As Er As Er As Er As Er As Er As Er As Er As Er As Er As Er As Er As Er As Er As Er As Er As Er As Er As Er As", "substrate_atoms": 48, "positions_from_the_learned_potential_A": [[4.44, 1.65, 6.82], [2.22, 8.34, 6.89], [2.22, 3.54, 7.2], [4.44, 5.63, 7.2], [2.22, 3.69, 10.1], [4.44, 1.02, 10.2], [4.44, 5.77, 10.19], [2.21, 7.8, 10.39], [4.44, 5.76, 13.23], [2.22, 3.11, 13.43], [2.22, 7.82, 13.43], [4.44, 0.46, 13.62], [2.22, 7.86, 16.46], [4.44, 5.21, 16.65], [4.44, 0.51, 16.65], [2.22, 2.56, 16.85], [4.45, 0.54, 19.67], [2.24, 7.28, 19.9], [2.22, 2.6, 19.85], [4.46, 4.62, 20.02], [2.23, 2.6, 22.79], [8.8, 0.03, 23.02], [8.85, 4.75, 23.04], [2.2, 6.53, 23.35], [0.0, 1.65, 6.82], [6.67, 8.34, 6.89], [6.66, 3.54, 7.2], [8.88, 5.63, 7.2], [6.66, 3.69, 10.1], [8.88, 1.02, 10.2], [8.88, 5.77, 10.19], [6.66, 7.8, 10.39], [8.89, 5.76, 13.23], [6.66, 3.11, 13.43], [6.66, 7.82, 13.43], [8.89, 0.46, 13.62], [6.66, 7.86, 16.46], [8.89, 5.21, 16.65], [8.89, 0.51, 16.65], [6.66, 2.56, 16.85], [8.87, 0.53, 19.68], [6.63, 7.29, 19.86], [6.66, 2.59, 19.87], [8.86, 4.66, 20.08], [6.73, 2.68, 23.01], [4.34, 9.36, 23.02], [4.43, 4.62, 23.03], [6.46, 6.79, 23.25], [3.85, 1.54, 37.84], [2.96, 8.13, 37.98], [2.96, 8.13, 35.04], [3.85, 1.54, 35.01], [3.85, 1.54, 32.12], [2.96, 8.13, 32.12], [2.99, 8.12, 29.23], [3.84, 1.57, 29.25], [3.8, 1.56, 26.45], [3.01, 8.24, 26.37], [5.62, 7.19, 37.84], [4.74, 4.37, 37.98], [4.74, 4.37, 35.04], [5.62, 7.19, 35.01], [5.62, 7.19, 32.12], [4.74, 4.36, 32.12], [4.74, 4.39, 29.19], [5.64, 7.17, 29.18], [5.71, 7.17, 26.15], [4.71, 4.37, 26.21], [0.29, 9.07, 37.84], [8.29, 6.25, 37.98], [8.29, 6.25, 35.04], [0.29, 9.07, 35.01], [0.29, 9.07, 32.12], [8.29, 6.25, 32.12], [8.28, 6.21, 29.2], [0.29, 9.06, 29.29], [0.32, 9.06, 26.55], [8.33, 6.16, 26.31], [2.07, 5.31, 37.84], [1.18, 2.48, 37.98], [1.18, 2.48, 35.04], [2.07, 5.3, 35.01], [2.07, 5.3, 32.12], [1.18, 2.48, 32.12], [1.17, 2.52, 29.21], [2.08, 5.32, 29.21], [2.09, 5.45, 26.31], [1.13, 2.5, 26.29], [7.4, 3.43, 37.84], [6.51, 0.6, 37.98], [6.51, 0.6, 35.04], [7.4, 3.42, 35.01], [7.4, 3.42, 32.12], [6.51, 0.6, 32.12], [6.5, 0.57, 29.21], [7.38, 3.41, 29.22], [7.35, 3.3, 26.35], [6.51, 0.55, 26.27]], "relaxed_positions_A": [[4.44, 1.65, 6.82], [2.22, 8.34, 6.89], [2.22, 3.54, 7.2], [4.44, 5.63, 7.2], [2.22, 3.69, 10.1], [4.44, 1.02, 10.2], [4.44, 5.77, 10.19], [2.21, 7.8, 10.39], [4.44, 5.76, 13.23], [2.22, 3.11, 13.43], [2.22, 7.82, 13.43], [4.44, 0.46, 13.62], [2.22, 7.86, 16.46], [4.44, 5.21, 16.65], [4.44, 0.51, 16.65], [2.22, 2.56, 16.85], [4.45, 0.54, 19.68], [2.24, 7.28, 19.92], [2.22, 2.6, 19.86], [4.47, 4.62, 20.03], [2.25, 2.59, 22.81], [8.84, 0.01, 23.07], [8.85, 4.75, 23.08], [2.22, 6.51, 23.39], [0.0, 1.65, 6.82], [6.67, 8.34, 6.89], [6.66, 3.54, 7.2], [8.88, 5.63, 7.2], [6.66, 3.69, 10.1], [8.88, 1.02, 10.2], [8.88, 5.77, 10.19], [6.66, 7.8, 10.39], [8.89, 5.76, 13.23], [6.66, 3.11, 13.43], [6.66, 7.82, 13.43], [8.89, 0.46, 13.62], [6.66, 7.86, 16.46], [8.89, 5.21, 16.65], [8.89, 0.51, 16.65], [6.66, 2.56, 16.85], [8.88, 0.53, 19.69], [6.64, 7.29, 19.87], [6.67, 2.59, 19.89], [8.87, 4.67, 20.1], [6.75, 2.67, 23.02], [4.37, 9.35, 23.03], [4.44, 4.6, 23.06], [6.45, 6.78, 23.29], [3.84, 1.56, 37.73], [2.95, 8.14, 37.88], [2.95, 8.14, 34.94], [3.84, 1.55, 34.91], [3.84, 1.55, 32.02], [2.95, 8.14, 32.02], [2.98, 8.13, 29.17], [3.83, 1.58, 29.19], [3.78, 1.58, 26.45], [2.99, 8.26, 26.33], [5.61, 7.2, 37.73], [4.73, 4.38, 37.88], [4.73, 4.38, 34.94], [5.61, 7.2, 34.91], [5.61, 7.2, 32.02], [4.73, 4.38, 32.02], [4.73, 4.4, 29.14], [5.63, 7.18, 29.13], [5.71, 7.18, 26.17], [4.7, 4.36, 26.21], [0.28, 9.08, 37.73], [8.28, 6.26, 37.88], [8.28, 6.26, 34.94], [0.28, 9.08, 34.91], [0.28, 9.08, 32.02], [8.28, 6.26, 32.02], [8.27, 6.22, 29.15], [0.28, 9.07, 29.23], [0.31, 9.09, 26.56], [8.33, 6.18, 26.28], [2.06, 5.32, 37.73], [1.17, 2.5, 37.88], [1.17, 2.5, 34.94], [2.06, 5.32, 34.91], [2.06, 5.32, 32.02], [1.17, 2.49, 32.02], [1.16, 2.54, 29.17], [2.08, 5.33, 29.16], [2.09, 5.45, 26.31], [1.11, 2.5, 26.27], [7.39, 3.44, 37.73], [6.5, 0.62, 37.88], [6.5, 0.61, 34.94], [7.39, 3.44, 34.91], [7.39, 3.44, 32.02], [6.5, 0.61, 32.02], [6.49, 0.58, 29.16], [7.37, 3.42, 29.16], [7.34, 3.31, 26.35], [6.49, 0.56, 26.25]], "largest_force_eV_per_A": 0.052}, "notes_on_the_results": {"warnings": ["ErAs has few states at its Fermi level, which its faces, strain or doping can therefore move, and it's calculated without spin–orbit coupling."]}, "run_times": ["structure search with the learned potential PET-MAD and D3 (98 atoms): 94 s on 16 vCPUs (AMD EPYC).", "r²SCAN+rVV10 potentials and edges of a bulk crystal in our DFT code (4 atoms): 5 s on 16 vCPUs (AMD EPYC).", "HSE06 band edges of a bulk crystal in our DFT code (4 atoms): 10 s on 16 vCPUs (AMD EPYC).", "r²SCAN+rVV10 relaxation of a slab in our DFT code, 3 runs (48 to 98 atoms): 112 to 430 s each on 16 vCPUs (Intel Xeon).", "r²SCAN+rVV10 single point of a slab in our DFT code (98 atoms): 468 s on 60 vCPUs (Intel Xeon).", "r²SCAN+rVV10 single point of a slab in our DFT code, 2 runs (48 to 50 atoms): 158 to 223 s each on 16 vCPUs (AMD EPYC, Intel Xeon)."]}